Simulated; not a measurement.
{"title": "Diffusion of W through ZrB₂, as an interstitial", "series": ["Guests in ZrB₂, between the sites", "W in conducting borides, oxides and phosphides, between the sites"], "method": "Plane-wave PAW DFT in our DFT code, in a neutral periodic cell of the ideal crystal, of fixed size, at 0 K, with no zero-point energy or spin–orbit coupling. The learned potential PET-OMat-S 1.0 proposed starting structures, and gives none of the values. r²SCAN relaxed them with quicker settings: a 2×2×2 k-mesh, a smearing of 0.2 eV, coarser grids, larger cores for a host's late metals, and plane waves that fade out around 390 eV. r²SCAN's energies are single points at those structures, on a 5×5×5 mesh (interpolated from a coarser one) with that cutoff at 390 eV and a search for lower electronic and magnetic states, and are extrapolated from a smearing of 0.1 eV to none. PBEsol, RPBE and optB86b-vdW gave single points on the coarse mesh, with spin only where r²SCAN has moments and with those structures stretched to each one's own lattice, and take r²SCAN's correction for the mesh. HSE06 did likewise at r²SCAN's lattice, for r²SCAN's lowest form and highest saddle alone, though a hybrid on so coarse a mesh is unreliable in a conductor.", "search": "The potential found 22 forms and tried 122 paths between them. r²SCAN then made 34 relaxations, screened the saddles that could matter by single points, and made 24 climbing-image elastic bands, from bent starts. No saddle's vibrations were calculated. The search lets the guest push out a host atom that stays near, but adds no other defect to the ideal crystal. This is diffusion through the perfect lattice, while in a real film grain boundaries are often much faster.", "definitions": "The migration barrier is the highest saddle of the lowest path found on which the guest can travel without end, over the defect's lowest form. The highest saddle over the guest's own element is the solution energy plus the barrier. The guest comes from body-centred cubic W. A relaxation volume is by how much the defect would swell the crystal at a fixed shape (which the bulk modulus also assumes), and directions are on the conventional cell's three axes.", "known_errors": "Interstitials' barriers in compounds haven't been checked against measurements. In tests, a final mesh 1.6 times as dense moved 9 barriers by 0.01 eV on average (0.4% of their size, and 0.03 eV at most), and 21 vacancies' formation energies by 0.03 eV on average (1.4% of their size, and 0.13 eV at most). Cells of twice the size moved 14 barriers by 0.09 eV on average (3.0% of their size, and 0.39 eV at most), and 12 vacancies' formation energies by 0.07 eV on average (2.3% of their size, and 0.29 eV at most). VASP in our DFT code's place moved 7 barriers by 0.01 eV on average (0.3% of their size, and 0.02 eV at most), and 4 vacancies' formation energies by 0.01 eV on average (0.3% of their size, and 0.02 eV at most). The search can miss a lower path or form. Of 53 routes that a test searched again, twice as hard and with other potentials, 4 ended with a saddle or a resting form over 0.1 eV lower, and 2 with one that much higher, by up to 23% of the barrier. ", "doubts": ["Some of these results are doubtful; see the notes after them."], "host": {"name": "ZrB₂", "structure": "AlB₂ type", "space_group": "P6/mmm (191)", "r²SCAN lattice constants, Å": [3.168, 3.168, 3.551], "r²SCAN bulk modulus, GPa": 243, "supercell": "192 sites, at least 12.67 Å from their images", "formation energy, eV per atom": {"r²SCAN": -1.07, "PBEsol": -1.08, "RPBE": -1.0, "optB86b-vdW": -1.05}, "r²SCAN mean Bader charges, e": {"Zr": 1.65, "B": -0.83}, "r²SCAN chemical potentials, in eV from the pure elements'": {"Zr-rich": {"Zr": 0.0, "B": -1.6}, "B-rich": {"Zr": -3.2, "B": 0.0}}}, "values": {"migration barrier, eV": {"r²SCAN": 2.31, "PBEsol": 2.15, "RPBE": 2.25, "optB86b-vdW": 2.24, "HSE06": 2.31}, "solution energy, eV": {"r²SCAN": 12.65, "PBEsol": 12.79, "RPBE": 12.19, "optB86b-vdW": 12.44}, "highest saddle over the guest's own element, eV": {"r²SCAN": 14.96, "PBEsol": 14.94, "RPBE": 14.44, "optB86b-vdW": 14.68}, "directions": "That barrier is for travel within the (0 0 1) plane or any equivalent.", "migration barrier in all three dimensions (an upper bound), eV": {"r²SCAN": 2.51, "PBEsol": 2.29, "RPBE": 2.51, "optB86b-vdW": 2.33}, "with the guest never resting on a host atom's site": {"lowest such form over the lowest of all, eV": {"r²SCAN": 0.25, "PBEsol": 0.24, "RPBE": 0.31, "optB86b-vdW": 0.34}, "migration barrier from that form, eV": {"r²SCAN": 2.09, "PBEsol": 1.91, "RPBE": 2.06, "optB86b-vdW": 1.92}}, "agreement": "r²SCAN, PBEsol, RPBE and optB86b-vdW put the migration barrier from 2.15 to 2.31 eV, a spread of 7% of r²SCAN's value."}, "rates": {"about": "Each is log₁₀ of a rate in s⁻¹, as ν exp(−E/kT) with that functional's energy. ν is 6.1 THz, the frequency in a sine-shaped well of the limiting hop's r²SCAN height, length and mass. That leaves out the entropy and the number of equivalent hops, which can add two or more decades, and an error of 0.1 eV is 0.75 decades at 400 °C.", "one interstitial's passages over the highest saddle": {"100 °C": {"r²SCAN": -18.4, "PBEsol": -16.3, "RPBE": -17.6, "optB86b-vdW": -17.5}, "400 °C": {"r²SCAN": -4.5, "PBEsol": -3.3, "RPBE": -4.1, "optB86b-vdW": -4.0}, "800 °C": {"r²SCAN": 1.9, "PBEsol": 2.7, "RPBE": 2.2, "optB86b-vdW": 2.3}}}, "the lowest form, in r²SCAN": {"form": "The guest is on a site of B, 0.14 Å from its centre. Empty or shared site: B (1.7 Å from the guest). An atom of B (2.0 Å from the guest) lies off the sites, 1.51 Å from an atom of B. An atom of B (2.0 Å from the guest) lies off the sites, 1.51 Å from an atom of B.", "guest's nearest atoms' distances, Å": {"B": [2.01, 2.01, 2.12, 2.13]}, "guest's moment, μB": 0.0, "relaxation volume, Å³": 32.7, "atoms around the guest (x y z from it, Å)": "B 1.23 -1.59 0.00; B 1.99 -0.27 0.00; B -1.89 -0.97 0.00; B -0.10 2.12 0.00; Zr -0.19 -1.87 -1.90; Zr 1.52 1.10 -1.90; Zr -0.19 -1.87 1.90; Zr 1.52 1.10 1.90; Zr -1.74 1.01 -1.84; Zr -1.74 1.01 1.84; B -1.76 -2.75 0.00; B 1.51 2.90 0.00; B -3.32 0.04 0.00; B -1.70 2.86 0.00; B 1.47 -3.08 0.00; B 3.40 0.27 0.00"}, "the highest saddle, in r²SCAN": {"on a hop in which": "an atom of B moves 1.46 Å and the guest moves 1.26 Å", "guest's nearest atoms' distances, Å": {"B": [1.95, 2.05, 2.07, 2.36], "Zr": [2.43, 2.43]}, "guest's moment, μB": 0.0, "relaxation volume, Å³": 32.4, "atoms around the guest (x y z from it, Å)": "B 1.95 0.10 0.00; B -2.05 0.09 0.00; B 0.27 -2.06 0.00; B 1.45 1.87 0.00; Zr -0.20 1.13 2.14; Zr -0.20 1.13 -2.14; B -1.75 1.88 0.00; B -0.17 2.75 0.00; Zr 1.53 -1.68 -1.89; Zr 1.53 -1.68 1.89; Zr -1.74 -1.73 1.76; Zr -1.74 -1.73 -1.77; B -0.73 -3.11 0.00; B 3.24 -0.85 0.00"}, "path": {"about": "Energies here are r²SCAN's with the quicker settings, over form A, which is the lowest with the final ones. These hops can be repeated without end, and each round advances the guest by 3.17 Å along [1 0 0] on average.", "forms": {"A": {"energy, eV": 0.0, "form": "The guest is on a site of B, 0.14 Å from its centre. Empty or shared site: B (1.7 Å from the guest). An atom of B (2.0 Å from the guest) lies off the sites, 1.51 Å from an atom of B. An atom of B (2.0 Å from the guest) lies off the sites, 1.51 Å from an atom of B."}, "B": {"energy, eV": 1.11, "form": "The guest lies off the sites, 1.14 Å from the nearest. Empty or shared site: B (1.1 Å from the guest). An atom of B (1.9 Å from the guest) lies off the sites, 1.49 Å from an atom of B."}, "C": {"energy, eV": 1.33, "form": "The guest lies off the sites, 1.1 Å from the nearest. Empty or shared site: Zr (1.1 Å from the guest). An atom of Zr lies off the sites, 2.07 Å from the guest."}, "D": {"energy, eV": 0.03, "form": "The guest is on a site of B, 0.46 Å from its centre. Empty or shared site: B (2.8 Å from the guest). An atom of B (2.2 Å from the guest) lies off the sites, 1.52 Å from an atom of B. An atom of B (3.2 Å from the guest) lies off the sites, 1.52 Å from an atom of B."}}, "hops": [{"from": "A", "to": "B", "in which": "an atom of B moves 1.46 Å and the guest moves 1.26 Å", "top, eV": 2.34}, {"from": "B", "to": "C", "in which": "the guest moves 0.96 Å", "top, eV": 1.51}, {"from": "C", "to": "B", "in which": "the guest moves 0.96 Å", "top, eV": 1.51}, {"from": "B", "to": "A", "in which": "an atom of B moves 1.46 Å and the guest moves 1.26 Å", "top, eV": 2.34}, {"from": "A", "to": "D", "in which": "an atom of B moves 0.97 Å and an atom of B moves 0.88 Å", "top, eV": 0.8}, {"from": "D", "to": "D", "in which": "an atom of B moves 1.88 Å", "top, eV": 0.95}, {"from": "D", "to": "A", "in which": "an atom of B moves 0.97 Å and an atom of B moves 0.88 Å", "top, eV": 0.8}]}, "notes_on_the_results": {"doubts": ["The search stopped with hops still untried that might give a lower path."]}, "run_times": ["r²SCAN relaxation of the perfect supercell, in our DFT code (192 atoms): 78 s on 16 vCPUs (AMD EPYC).", "r²SCAN single points at the full cutoff, on the fine mesh with a search for lower electronic states, and on the coarse mesh, in our DFT code, 8 runs (192 to 193 atoms): 601 to 1,754 s each on 16 vCPUs (AMD EPYC, AMD EPYC 9755, Intel Xeon).", "single points in PBEsol, RPBE, optB86b-vdW, in our DFT code, 2 runs (192 to 193 atoms): 275 to 2,006 s each on 8 vCPUs (AMD EPYC, Intel Xeon).", "relaxations of a reference crystal or molecule in each functional, in our DFT code, 8 runs (1 to 36 atoms): 4 to 49 s each on 8 vCPUs (AMD EPYC).", "a search for forms and paths with the learned potential PET-OMat-S 1.0, which only proposes structures (193 atoms): 6,497 s on 8 vCPUs (AMD EPYC).", "a stretch of the search for the lowest path, which is many r²SCAN relaxations and elastic bands, in our DFT code, 10 runs (193 atoms): 6 to 4,982 s each on 16 vCPUs (AMD EPYC, AMD EPYC 9755, Intel Xeon).", "single points in HSE06, in our DFT code (193 atoms): 54 s on one H100."]}